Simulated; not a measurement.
{"series": "H in conducting carbides, at vacancies", "what_changes": "the host", "about": "These values are gathered from the members' own records, and the series may have further members that aren't given here. A pair of members is compared in the methods that have both. The methods disagree on it if two put it in opposite orders, each by more than any stated margin, and it's otherwise too close to tell if one is within that margin. Signs are counted likewise. A percentage is null where the mean size is within the margin. Agreement between methods doesn't show that they're right.", "quantities": [{"quantity": "the static solution energy from the guest's element, with the removed atom going to its own pure element, in eV", "methods_and_checks": ["The guest's element is taken as H₂ gas. Calculated in VASP, in an ideal crystal, at r²SCAN's structures, which began from learned potentials' searches. The other methods are single points. We found no sound measurement for this sort of guest and host, so these values are unchecked."], "members": [{"member": "TiC (C site)", "r²SCAN": -0.14, "r²SCAN+rVV10": -0.11, "PBEsol": -0.38, "RPBE": -0.2}, {"member": "TiC (Ti site)", "note": "That vacancy isn't a plain one: when alone a host atom leaves its site, and with the guest a host atom leaves its site.", "r²SCAN": 5.66, "r²SCAN+rVV10": 5.81, "PBEsol": 4.92, "RPBE": 4.76}, {"member": "Ti₂AlC (Al site)", "r²SCAN": 2.02, "r²SCAN+rVV10": 2.07, "PBEsol": 1.96, "RPBE": 2.0}, {"member": "Ti₂AlC (C site)", "r²SCAN": 2.65, "r²SCAN+rVV10": 2.62, "PBEsol": 2.29, "RPBE": 2.48}, {"member": "Ti₂AlC (Ti site)", "note": "That vacancy isn't a plain one: when alone a host atom takes another element's site, and with the guest a host atom takes another element's site.", "r²SCAN": 3.42, "r²SCAN+rVV10": 3.49, "PBEsol": 3.38, "RPBE": 3.38}, {"member": "Ti₃SiC₂ (C site)", "r²SCAN": 1.82, "r²SCAN+rVV10": 1.82, "PBEsol": 1.37, "RPBE": 1.59}, {"member": "Ti₃SiC₂ (Si site)", "r²SCAN": 1.17, "r²SCAN+rVV10": 1.28, "PBEsol": 1.58, "RPBE": 1.36}, {"member": "Ti₃SiC₂ (Ti site)", "note": "Ti has 2 kinds of site, and its lowest vacancy found is on the Wyckoff site 4f with or without the guest. That vacancy isn't a plain one: when alone a host atom takes another element's site, and with the guest a host atom takes another element's site.", "r²SCAN": 3.98, "r²SCAN+rVV10": 4.08, "PBEsol": 4.12, "RPBE": 3.98}, {"member": "VC (C site)", "note": "Its own record lists a doubt.", "r²SCAN": -0.66, "r²SCAN+rVV10": -0.63, "PBEsol": -0.85, "RPBE": -0.66}, {"member": "VC (V site)", "note": "That vacancy isn't a plain one: when alone a host atom leaves its site, and with the guest a host atom leaves its site. Its own record lists a doubt.", "r²SCAN": 4.1, "r²SCAN+rVV10": 4.26, "PBEsol": 3.65, "RPBE": 3.46}, {"member": "V₂AlC (Al site)", "r²SCAN": 2.22, "r²SCAN+rVV10": 2.27, "PBEsol": 2.05, "RPBE": 2.12}, {"member": "V₂AlC (C site)", "r²SCAN": 1.76, "r²SCAN+rVV10": 1.74, "PBEsol": 1.52, "RPBE": 1.69}, {"member": "V₂AlC (V site)", "note": "That vacancy isn't a plain one: with the guest a host atom takes another element's site.", "r²SCAN": 3.41, "r²SCAN+rVV10": 3.47, "PBEsol": 3.3, "RPBE": 3.32}, {"member": "ZrC (C site)", "r²SCAN": 0.03, "r²SCAN+rVV10": 0.05, "PBEsol": -0.16, "RPBE": 0.06}, {"member": "ZrC (Zr site)", "note": "That vacancy isn't a plain one: when alone a host atom leaves its site, and with the guest a host atom leaves its site.", "r²SCAN": 6.9, "r²SCAN+rVV10": 7.14, "PBEsol": 6.6, "RPBE": 6.18}, {"member": "NbC (C site)", "note": "Its own record lists a doubt.", "r²SCAN": 0.12, "r²SCAN+rVV10": 0.14, "PBEsol": -0.12, "RPBE": 0.14}, {"member": "NbC (Nb site)", "note": "Its own record lists a doubt.", "r²SCAN": 4.55, "r²SCAN+rVV10": 4.71, "PBEsol": 5.01, "RPBE": 4.55}, {"member": "Mo₂C (C site)", "r²SCAN": 0.57, "r²SCAN+rVV10": 0.54, "PBEsol": 0.41, "RPBE": 0.68}, {"member": "Mo₂C (Mo site)", "r²SCAN": 2.33, "r²SCAN+rVV10": 2.45, "PBEsol": 2.58, "RPBE": 2.44}, {"member": "hexagonal MoC (C site)", "r²SCAN": 2.03, "r²SCAN+rVV10": 2.06, "PBEsol": 1.93, "RPBE": 2.03}, {"member": "hexagonal MoC (Mo site)", "r²SCAN": 5.57, "r²SCAN+rVV10": 5.74, "PBEsol": 5.74, "RPBE": 5.37}, {"member": "HfC (C site)", "r²SCAN": 0.54, "r²SCAN+rVV10": 0.56, "PBEsol": 0.27, "RPBE": 0.5}, {"member": "HfC (Hf site)", "note": "That vacancy isn't a plain one: when alone a host atom leaves its site, and with the guest a host atom leaves its site.", "r²SCAN": 7.94, "r²SCAN+rVV10": 8.17, "PBEsol": 7.79, "RPBE": 7.28}, {"member": "TaC (C site)", "r²SCAN": 0.72, "r²SCAN+rVV10": 0.72, "PBEsol": 0.29, "RPBE": 0.67}, {"member": "TaC (Ta site)", "r²SCAN": 3.69, "r²SCAN+rVV10": 3.86, "PBEsol": 4.28, "RPBE": 3.8}, {"member": "Ta₂AlC (Al site)", "r²SCAN": 2.04, "r²SCAN+rVV10": 2.09, "PBEsol": 2.03, "RPBE": 2.06}, {"member": "Ta₂AlC (C site)", "r²SCAN": 1.64, "r²SCAN+rVV10": 1.6, "PBEsol": 1.48, "RPBE": 1.7}, {"member": "Ta₂AlC (Ta site)", "r²SCAN": 3.26, "r²SCAN+rVV10": 3.35, "PBEsol": 3.48, "RPBE": 3.24}, {"member": "Ta₂C (C site)", "r²SCAN": 2.93, "r²SCAN+rVV10": 2.91, "PBEsol": 2.6, "RPBE": 2.84}, {"member": "Ta₂C (Ta site)", "r²SCAN": 4.31, "r²SCAN+rVV10": 4.44, "PBEsol": 4.48, "RPBE": 4.26}, {"member": "WC (C site)", "r²SCAN": 2.9, "r²SCAN+rVV10": 2.92, "PBEsol": 2.78, "RPBE": 2.9}, {"member": "WC (W site)", "r²SCAN": 6.13, "r²SCAN+rVV10": 6.3, "PBEsol": 6.28, "RPBE": 5.92}, {"member": "W₂C (C site)", "note": "C has 2 kinds of site, and its lowest vacancy found is on the Wyckoff site 2d with or without the guest.", "r²SCAN": 0.2, "r²SCAN+rVV10": 0.16, "PBEsol": 0.04, "RPBE": 0.33}, {"member": "W₂C (W site)", "r²SCAN": 1.27, "r²SCAN+rVV10": 1.4, "PBEsol": 1.63, "RPBE": 1.47}], "agreement": {"margin": 0.03, "all methods": {"on_each_member's_sign": {"agree": 32, "disagree": 2}, "on_each_pair's_order": {"agree": 533, "disagree": 17, "too_close_to_tell": 11}}, "r²SCAN+rVV10 against r²SCAN": {"on_each_member's_sign": {"agree": 33, "disagree": 0, "too_close_to_tell": 1}, "on_each_pair's_order": {"agree": 554, "disagree": 0, "too_close_to_tell": 7}, "mean_difference": 0.0706, "mean_absolute_difference_as_percent_of_the_mean_size": 3.0, "mean_absolute_difference_in_changes_between_members_as_percent_of_their_mean_size": 3.8}, "PBEsol against r²SCAN": {"on_each_member's_sign": {"agree": 32, "disagree": 1, "too_close_to_tell": 1}, "on_each_pair's_order": {"agree": 535, "disagree": 17, "too_close_to_tell": 9}, "mean_difference": -0.0809, "mean_absolute_difference_as_percent_of_the_mean_size": 9.3, "mean_absolute_difference_in_changes_between_members_as_percent_of_their_mean_size": 13.6}, "RPBE against r²SCAN": {"on_each_member's_sign": {"agree": 33, "disagree": 0, "too_close_to_tell": 1}, "on_each_pair's_order": {"agree": 548, "disagree": 5, "too_close_to_tell": 8}, "mean_difference": -0.0994, "mean_absolute_difference_as_percent_of_the_mean_size": 5.8, "mean_absolute_difference_in_changes_between_members_as_percent_of_their_mean_size": 10.4}}}, {"quantity": "the static binding energy of an interstitial guest to the vacancy, positive where they attract, in eV", "methods_and_checks": ["Calculated in VASP, in an ideal crystal, at r²SCAN's structures, which began from learned potentials' searches. The other methods are single points. We found no sound measurement for this sort of guest and host, so these values are unchecked."], "members": [{"member": "TiC (C site)", "r²SCAN": 1.94, "r²SCAN+rVV10": 1.97, "PBEsol": 1.88, "RPBE": 1.79}, {"member": "TiC (Ti site)", "note": "That vacancy isn't a plain one: when alone a host atom leaves its site, and with the guest a host atom leaves its site.", "r²SCAN": 1.79, "r²SCAN+rVV10": 1.82, "PBEsol": 1.69, "RPBE": 1.63}, {"member": "Ti₂AlC (Al site)", "r²SCAN": 0.73, "r²SCAN+rVV10": 0.74, "PBEsol": 0.61, "RPBE": 0.65}, {"member": "Ti₂AlC (C site)", "r²SCAN": 0.42, "r²SCAN+rVV10": 0.43, "PBEsol": 0.43, "RPBE": 0.4}, {"member": "Ti₂AlC (Ti site)", "note": "That vacancy isn't a plain one: when alone a host atom takes another element's site, and with the guest a host atom takes another element's site.", "r²SCAN": 0.81, "r²SCAN+rVV10": 0.82, "PBEsol": 0.67, "RPBE": 0.72}, {"member": "Ti₃SiC₂ (C site)", "r²SCAN": 1.26, "r²SCAN+rVV10": 1.28, "PBEsol": 1.25, "RPBE": 1.19}, {"member": "Ti₃SiC₂ (Si site)", "r²SCAN": 1.23, "r²SCAN+rVV10": 1.25, "PBEsol": 1.06, "RPBE": 1.09}, {"member": "Ti₃SiC₂ (Ti site)", "note": "Ti has 2 kinds of site, and its lowest vacancy found is on the Wyckoff site 4f with or without the guest. That vacancy isn't a plain one: when alone a host atom takes another element's site, and with the guest a host atom takes another element's site.", "r²SCAN": 1.33, "r²SCAN+rVV10": 1.35, "PBEsol": 1.18, "RPBE": 1.19}, {"member": "VC (C site)", "note": "Its own record lists a doubt.", "r²SCAN": 1.78, "r²SCAN+rVV10": 1.84, "PBEsol": 1.79, "RPBE": 1.62}, {"member": "VC (V site)", "note": "That vacancy isn't a plain one: when alone a host atom leaves its site, and with the guest a host atom leaves its site. Its own record lists a doubt.", "r²SCAN": 2.07, "r²SCAN+rVV10": 2.13, "PBEsol": 2.05, "RPBE": 1.88}, {"member": "V₂AlC (Al site)", "r²SCAN": 1.09, "r²SCAN+rVV10": 1.1, "PBEsol": 1.02, "RPBE": 1.03}, {"member": "V₂AlC (C site)", "r²SCAN": 1.21, "r²SCAN+rVV10": 1.21, "PBEsol": 1.2, "RPBE": 1.14}, {"member": "V₂AlC (V site)", "note": "That vacancy isn't a plain one: with the guest a host atom takes another element's site.", "r²SCAN": 0.64, "r²SCAN+rVV10": 0.63, "PBEsol": 0.75, "RPBE": 0.66}, {"member": "ZrC (C site)", "r²SCAN": 1.69, "r²SCAN+rVV10": 1.71, "PBEsol": 1.63, "RPBE": 1.58}, {"member": "ZrC (Zr site)", "note": "That vacancy isn't a plain one: when alone a host atom leaves its site, and with the guest a host atom leaves its site.", "r²SCAN": 1.75, "r²SCAN+rVV10": 1.77, "PBEsol": 1.65, "RPBE": 1.63}, {"member": "NbC (C site)", "note": "Its own record lists a doubt.", "r²SCAN": 1.96, "r²SCAN+rVV10": 2.02, "PBEsol": 2.16, "RPBE": 1.97}, {"member": "NbC (Nb site)", "note": "Its own record lists a doubt.", "r²SCAN": 1.85, "r²SCAN+rVV10": 1.89, "PBEsol": 1.98, "RPBE": 1.88}, {"member": "Mo₂C (C site)", "r²SCAN": 0.65, "r²SCAN+rVV10": 0.65, "PBEsol": 0.62, "RPBE": 0.6}, {"member": "Mo₂C (Mo site)", "r²SCAN": 0.37, "r²SCAN+rVV10": 0.38, "PBEsol": 0.29, "RPBE": 0.31}, {"member": "hexagonal MoC (C site)", "r²SCAN": 0.58, "r²SCAN+rVV10": 0.6, "PBEsol": 0.62, "RPBE": 0.56}, {"member": "hexagonal MoC (Mo site)", "r²SCAN": 0.93, "r²SCAN+rVV10": 0.94, "PBEsol": 0.97, "RPBE": 0.93}, {"member": "HfC (C site)", "r²SCAN": 1.73, "r²SCAN+rVV10": 1.75, "PBEsol": 1.67, "RPBE": 1.59}, {"member": "HfC (Hf site)", "note": "That vacancy isn't a plain one: when alone a host atom leaves its site, and with the guest a host atom leaves its site.", "r²SCAN": 2.07, "r²SCAN+rVV10": 2.09, "PBEsol": 1.92, "RPBE": 1.9}, {"member": "TaC (C site)", "r²SCAN": 1.98, "r²SCAN+rVV10": 2.03, "PBEsol": 2.14, "RPBE": 1.98}, {"member": "TaC (Ta site)", "r²SCAN": 1.82, "r²SCAN+rVV10": 1.85, "PBEsol": 1.89, "RPBE": 1.8}, {"member": "Ta₂AlC (Al site)", "r²SCAN": 1.23, "r²SCAN+rVV10": 1.23, "PBEsol": 1.16, "RPBE": 1.2}, {"member": "Ta₂AlC (C site)", "r²SCAN": 0.94, "r²SCAN+rVV10": 0.95, "PBEsol": 0.97, "RPBE": 0.9}, {"member": "Ta₂AlC (Ta site)", "r²SCAN": 0.43, "r²SCAN+rVV10": 0.42, "PBEsol": 0.34, "RPBE": 0.39}, {"member": "Ta₂C (C site)", "r²SCAN": 0.44, "r²SCAN+rVV10": 0.47, "PBEsol": 0.35, "RPBE": 0.32}, {"member": "Ta₂C (Ta site)", "r²SCAN": 0.88, "r²SCAN+rVV10": 0.9, "PBEsol": 0.71, "RPBE": 0.77}, {"member": "WC (C site)", "r²SCAN": 0.25, "r²SCAN+rVV10": 0.27, "PBEsol": 0.39, "RPBE": 0.29}, {"member": "WC (W site)", "r²SCAN": 0.89, "r²SCAN+rVV10": 0.9, "PBEsol": 0.99, "RPBE": 0.92}, {"member": "W₂C (C site)", "note": "C has 2 kinds of site, and its lowest vacancy found is on the Wyckoff site 2d with or without the guest.", "r²SCAN": 0.5, "r²SCAN+rVV10": 0.5, "PBEsol": 0.48, "RPBE": 0.48}, {"member": "W₂C (W site)", "r²SCAN": 0.71, "r²SCAN+rVV10": 0.7, "PBEsol": 0.59, "RPBE": 0.66}], "agreement": {"margin": 0.03, "all methods": {"on_each_member's_sign": {"agree": 34, "disagree": 0}, "on_each_pair's_order": {"agree": 505, "disagree": 18, "too_close_to_tell": 38}}, "r²SCAN+rVV10 against r²SCAN": {"on_each_member's_sign": {"agree": 34, "disagree": 0}, "on_each_pair's_order": {"agree": 538, "disagree": 0, "too_close_to_tell": 23}, "mean_difference": 0.0188, "mean_absolute_difference_as_percent_of_the_mean_size": 1.8, "mean_absolute_difference_in_changes_between_members_as_percent_of_their_mean_size": 3.0}, "PBEsol against r²SCAN": {"on_each_member's_sign": {"agree": 34, "disagree": 0}, "on_each_pair's_order": {"agree": 513, "disagree": 14, "too_close_to_tell": 34}, "mean_difference": -0.025, "mean_absolute_difference_as_percent_of_the_mean_size": 7.3, "mean_absolute_difference_in_changes_between_members_as_percent_of_their_mean_size": 16.8}, "RPBE against r²SCAN": {"on_each_member's_sign": {"agree": 34, "disagree": 0}, "on_each_pair's_order": {"agree": 521, "disagree": 5, "too_close_to_tell": 35}, "mean_difference": -0.0676, "mean_absolute_difference_as_percent_of_the_mean_size": 6.4, "mean_absolute_difference_in_changes_between_members_as_percent_of_their_mean_size": 11.2}}}]}